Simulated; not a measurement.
{"formula": "Cu10Al3", "space_group": "P6_3/m", "property": "orbital make-up of the electronic states", "method": {"name": "r²SCAN, with Löwdin's projections of the states", "program": "our DFT code", "known_error": "In our tests on 61 crystals, our DFT code and VASP agreed within 0.05 eV on a centre and 1 point on a share nine times in ten, but another choice of orbitals often changes a share by 10 to 60% of itself, and typically moves a centre by 0.1 eV, or by 0.3 for an early metal's d and 0.7 for a metal's p."}, "notes": ["Our DFT code projects the states on free atoms' orbitals, made orthogonal by Löwdin's method, and our own script averages over energy, so counts and shares are approximate.", "A shell's centre is the mean energy of the middle 80% of its filled states, over all its element's atoms, and its marks are the means around their 10% and 90% points. Its count includes its share of the bonds, so a formally empty shell has one too.", "Energies are from the Fermi level, and states are counted down to −12 eV, or −17 for Al 3p. A shell may have gaps between its marks, so its centre is a mean and needn't be a level. Weight in a distant band can pull a mark far out, and the centre too.", "Densities of states are of both spins, and are converged to about 5%, except beside narrow peaks and in dips. Those at the Fermi level are averaged over about 0.1 eV, so beside a steep edge they take in its tail."], "caution": "Some of these results are doubtful; see the notes after them.", "structure": {"cell": {"a": 9.273, "c": 4.187}, "sites": [["Cu", "2c", "1/3", "2/3", 0.25], ["Cu", "6h", 0.0242, 0.4355, 0.25], ["Cu", "6h", 0.1778, 0.0508, 0.25], ["Cu", "6h", 0.488, 0.2821, 0.25], ["Al", "6h", 0.104, 0.743, 0.25]], "relaxed_in": "r²SCAN", "starting_structure": "a guess, made by putting other elements into another crystal's structure, and relaxing or resizing it with learned potentials"}, "values": {"filled_shells": {"Cu 3d": {"electrons_per_atom": 9.7, "centre_eV": -3.5, "lower_mark_eV": -4.9, "upper_mark_eV": -2.3}, "Al 3p": {"electrons_per_atom": 2.8, "centre_eV": -4.05, "lower_mark_eV": -7.6, "upper_mark_eV": -0.7}}, "states_at_the_fermi_level_per_eV_per_atom": 0.31, "mean_states_per_eV_per_atom_in_ranges_from_the_fermi_level": {"−1.5 to 0 eV": 0.32, "−0.3 to 0 eV": 0.3, "0 to 0.3 eV": 0.28, "0 to 1.5 eV": 0.25}, "shares_at_the_fermi_level_percent": {"Al 3p": 33, "Cu 3d": 26, "the rest": 40}, "states_at_the_fermi_level_per_eV_per_atom_of_its_element": {"Cu 3d": 0.11, "Al 3p": 0.45}}, "ground_state": {"method": "r²SCAN", "program": "our DFT code", "energy_above_hull_meV_per_atom": 0, "magnetic_order": "none"}, "notes_on_the_results": {"notes": ["Within 1.5 eV of the Fermi level the density of states, per eV and atom and averaged over about 0.1 eV, is highest (0.46) at the lower end of that range. Within 1.5 eV of the Fermi level it is lowest (0.20) at the upper end of that range.", "The rest of the states lies in shells that aren't named, such as most elements' outer s, or in no orbital, as between the atoms. At the Fermi level it is so large that the named shells are a poor description. Most metals' empty p shells aren't projected on, so their neighbours' counts and shares take in part of that weight."]}, "run_times": {"this_property": ["Our DFT code, r²SCAN single point with density of states (26 atoms, 225 k-points, 1,024-point k-mesh for the density of states): 1.9 min on 16 vCPUs (Intel Xeon)."]}}